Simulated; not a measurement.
{"series": "Thermal ALD from Cu(hfac)(cod) and Al(C2H5)3", "what_changes": "the film or its face", "about": "These values are gathered from the members' own records, and the series may have further members that aren't given here. A pair of members is compared in the methods that have both. The methods disagree on it if two put it in opposite orders, each by more than any stated margin, and it's otherwise too close to tell if one is within that margin. Signs are counted likewise. A percentage is null where the mean size is within the margin. Agreement between methods doesn't show that they're right.", "quantities": [{"quantity": "the lowest temperature at which one dose of the precursor by itself leaves a C atom a nm² in broken ligands, in K", "methods_and_checks": ["Our own mean-field simulations of thermal ALD on one face of the film, every 25 °C from 50 to 650 °C, with rate constants from plane-wave DFT: rev-vdW-DF2's structures and vibrations, and each functional's single points. Doses are 10 Pa of the precursor for 2 s and 100 Pa of each co-reactant for 10 s. optB88-vdW is close kin to rev-vdW-DF2, and RPBE has no dispersion, which can give a molecule a false barrier to landing. The model has only the film's own surface and buries free carbon only where a quantity says so, so it can miss the decomposition that ends a real window. It assumes that by-products never return, so that an uphill cycle can run, that a dose of Si or B limits itself, and that just one layer of a compound film can react in a cycle, and mixes freely. It also assumes that H and a co-reactant's own species don't crowd the precursor's, though in DFT's layers they do. Many windows rest on that, so a note gives rev-vdW-DF2's value with shared crowding where it differs. Each cycle has its own list of steps, whose choice can change a carbon-bearing precursor's growth hundreds of times, and decide whether there is any. A full layer can jam, since a step's products need their whole size in it, which can give a false lack of growth. Growth can be very sensitive to those sizes: making one residue 7% smaller cut one cycle's a hundredfold, and giving fragments that differ only in H their own sizes, in place of one, moved some onsets by over 200 K, in several functionals alike. Growth counts as the film's where it's near its composition, the precursor doesn't go on depositing with its residues, and no one foreign solid stays favoured, with over one atom a nm² of its foreign elements on the face, through all the doses (in unlimited growth, the precursor's) of the last cycle, or of most of the last ones where they swing. One usually is after some dose, so a real film may be impure. Growth doesn't count as self-limited where a longer dose of the precursor, or of a co-reactant with Al or Zn, was found to raise the deposit steeply, to several layers. All four functionals put every checked deposition from a halide, a carbonyl or RuO4 too far uphill, by about half of its enthalpy's mean size, so a lack of growth, or etching, may be false even where they agree. This model missed our pass mark against published processes (70% of each outcome right, and temperatures within 50 K, better than guessing their median and 75% in order). So did an earlier version, whose cases guided its changes. It ran at its own doses, on flat faces, and is fitted to no case, but wasn't built blind to any. Growth counted, self-limited or not, at any temperature that the paper tried, unless one foreign solid stayed favoured. The figures are rev-vdW-DF2's. Its new cases are too few for a pass. Of 6 processes that grew the metal, it grew it in 3, but all of those are just old cases with one more dose. In 6 that grew an oxide or a nitride, it grew no metal, but nothing else either. For 7 precursors, its temperatures of decomposition were a mean 219 K from the published ones (42% of the absolute temperature; +162 K with its sign), or 120 K (23%; +40 K) if their carbon can become graphite, against 85 K for guessing their median. Many of the published ones are only upper bounds, and one is disputed. On the old cases, which are no test of the changes, it grew the metal in 19 of the 24 that did (RPBE in 4, and rev-vdW-DF2 in 2 if every adsorbate crowds every other), and wrongly in 3 of the 11 that didn't. It was off by 78 K (16%; +58 K) in 18 lowest reported temperatures of growth, against 47 K for guessing, and by 267 K (50%; +255 K) in 8 of decomposition, or 126 K (24%; +37 K) with graphite, against 86 K. Temperatures outside 50 to 650 °C count as those ends, and without graphite 9 of the 15 precursors didn't decompose below 650 °C. Most of the processes that grew the metal burn the ligands of Ru, Rh or Ir, and none confirms the model's growth from a chloride, or of a silicide or an aluminide. The model also missed our pass mark on published processes for Co, Cu, Ni, Pt, W and four nitrides, with no silicide or aluminide among them. They were listed beforehand, but the model was then changed after runs on closely related cycles, and a few weren't calculated. In rev-vdW-DF2 it grew the metal in 13 of 15 that did (7 if every adsorbate crowds every other, and 4 in RPBE), though two of those were only a Cu precursor's own decomposition. The count stayed at 13 until more of nitrogen's steps were added, which made it 14, but that came after these results had been seen, so the gain is no test. It grew the metal in just 2 of 12 more that had been set aside as poorer tests. It grew a conducting nitride in 2 of 10 that did, and only from 450 °C. Of 28 that gave an oxide, another nitride or nothing, it wrongly grew the conductor in 11 (4 with that crowding), and nothing in 14. With O₂ or O₃ as the only co-reactant, all 12 processes of Co, Cu, Ni and W really gave oxides, but it gave the metal in 7. It was off by a mean 122 K (23% of the absolute temperature; +89 K with its sign) in 11 lowest reported temperatures of growth, most of all on the nitrides, against 79 K for guessing their median. In 11 temperatures of decomposition, many only bounds and none on Cu or Ni, it was off by 264 K (51%; +264 K), or 135 K (26%; +84 K) with graphite, against 66 K. Those figures count as 650 °C the 2 that didn't grow below that, and the 7 that didn't decompose (1 with graphite)."], "members": [{"member": "η₂-CuAl(001)", "note": "Perhaps lower in rev-vdW-DF2, r²SCAN+rVV10, optB88-vdW and RPBE. As the precursor lands, a ligand already lets go of much of its hold on the metal, so its binding includes that, and its first barriers aren't those of the whole molecule. Whether a search finds such a form is partly chance, and can make similar precursors' binding differ by over 2 eV. The precursor's carbon has no sink in the model's main runs, so any that stays shuts the face, and limits the growth by assumption. A lack of deposition by the precursor alone, or a window's upper end, is therefore no sign that it's stable. In the other limit, if its carbon can also become graphite with no barrier, which may be too easy, the precursor alone still stops up to 650 °C in rev-vdW-DF2. Other residues, or fragments that don't reach bare C, can still shut the face, so that is no sign of stability either. Near or below the simulated amounts of F*, DFT's layers rebuild the face or react, so their saturation is unsure, and a real face may go on reacting.", "rev-vdW-DF2": 323.0, "r²SCAN+rVV10": 323.0, "optB88-vdW": 323.0, "RPBE": 323.0}, {"member": "θ-CuAl₂(001)", "note": "Perhaps lower in rev-vdW-DF2, r²SCAN+rVV10, optB88-vdW and RPBE. As the precursor lands, a ligand already lets go of much of its hold on the metal, so its binding includes that, and its first barriers aren't those of the whole molecule. Whether a search finds such a form is partly chance, and can make similar precursors' binding differ by over 2 eV. The precursor's carbon has no sink in the model's main runs, so any that stays shuts the face, and limits the growth by assumption. A lack of deposition by the precursor alone, or a window's upper end, is therefore no sign that it's stable. In the other limit, if its carbon can also become graphite with no barrier, which may be too easy, the precursor alone still stops up to 650 °C in rev-vdW-DF2. Other residues, or fragments that don't reach bare C, can still shut the face, so that is no sign of stability either. Near or below the simulated amounts of F*, DFT's layers rebuild the face or react, so their saturation is unsure, and a real face may go on reacting.", "rev-vdW-DF2": 323.0, "r²SCAN+rVV10": 323.0, "optB88-vdW": 323.0, "RPBE": 323.0}, {"member": "θ-CuAl₂(101)", "note": "Perhaps lower in rev-vdW-DF2, r²SCAN+rVV10, optB88-vdW and RPBE. As the precursor lands, a ligand already lets go of much of its hold on the metal, so its binding includes that, and its first barriers aren't those of the whole molecule. Whether a search finds such a form is partly chance, and can make similar precursors' binding differ by over 2 eV. The precursor's carbon has no sink in the model's main runs, so any that stays shuts the face, and limits the growth by assumption. A lack of deposition by the precursor alone, or a window's upper end, is therefore no sign that it's stable. In the other limit, if its carbon can also become graphite with no barrier, which may be too easy, the precursor alone still stops up to 650 °C in rev-vdW-DF2. Other residues, or fragments that don't reach bare C, can still shut the face, so that is no sign of stability either. Near or below the simulated amounts of F*, DFT's layers rebuild the face or react, so their saturation is unsure, and a real face may go on reacting.", "rev-vdW-DF2": 323.0, "r²SCAN+rVV10": 323.0, "optB88-vdW": 323.0, "RPBE": 323.0}], "agreement": {"margin": 25.0, "all methods but RPBE": {"on_each_member's_sign": {"agree": 3, "disagree": 0}, "on_each_pair's_order": {"agree": 0, "disagree": 0, "too_close_to_tell": 3}}, "all methods": {"on_each_member's_sign": {"agree": 3, "disagree": 0}, "on_each_pair's_order": {"agree": 0, "disagree": 0, "too_close_to_tell": 3}}, "r²SCAN+rVV10 against rev-vdW-DF2": {"on_each_member's_sign": {"agree": 3, "disagree": 0}, "on_each_pair's_order": {"agree": 0, "disagree": 0, "too_close_to_tell": 3}, "mean_difference": 0.0, "mean_absolute_difference_as_percent_of_the_mean_size": 0.0, "mean_absolute_difference_in_changes_between_members_as_percent_of_their_mean_size": null}, "optB88-vdW against rev-vdW-DF2": {"on_each_member's_sign": {"agree": 3, "disagree": 0}, "on_each_pair's_order": {"agree": 0, "disagree": 0, "too_close_to_tell": 3}, "mean_difference": 0.0, "mean_absolute_difference_as_percent_of_the_mean_size": 0.0, "mean_absolute_difference_in_changes_between_members_as_percent_of_their_mean_size": null}, "RPBE against rev-vdW-DF2": {"on_each_member's_sign": {"agree": 3, "disagree": 0}, "on_each_pair's_order": {"agree": 0, "disagree": 0, "too_close_to_tell": 3}, "mean_difference": 0.0, "mean_absolute_difference_as_percent_of_the_mean_size": 0.0, "mean_absolute_difference_in_changes_between_members_as_percent_of_their_mean_size": null}}}, {"quantity": "the width of the film's window of self-limited growth up to 400 °C, in K (25 for each temperature in it)", "methods_and_checks": ["Our own mean-field simulations of thermal ALD on one face of the film, every 25 °C from 50 to 650 °C, with rate constants from plane-wave DFT: rev-vdW-DF2's structures and vibrations, and each functional's single points. Doses are 10 Pa of the precursor for 2 s and 100 Pa of each co-reactant for 10 s. optB88-vdW is close kin to rev-vdW-DF2, and RPBE has no dispersion, which can give a molecule a false barrier to landing. The model has only the film's own surface and buries free carbon only where a quantity says so, so it can miss the decomposition that ends a real window. It assumes that by-products never return, so that an uphill cycle can run, that a dose of Si or B limits itself, and that just one layer of a compound film can react in a cycle, and mixes freely. It also assumes that H and a co-reactant's own species don't crowd the precursor's, though in DFT's layers they do. Many windows rest on that, so a note gives rev-vdW-DF2's value with shared crowding where it differs. Each cycle has its own list of steps, whose choice can change a carbon-bearing precursor's growth hundreds of times, and decide whether there is any. A full layer can jam, since a step's products need their whole size in it, which can give a false lack of growth. Growth can be very sensitive to those sizes: making one residue 7% smaller cut one cycle's a hundredfold, and giving fragments that differ only in H their own sizes, in place of one, moved some onsets by over 200 K, in several functionals alike. Growth counts as the film's where it's near its composition, the precursor doesn't go on depositing with its residues, and no one foreign solid stays favoured, with over one atom a nm² of its foreign elements on the face, through all the doses (in unlimited growth, the precursor's) of the last cycle, or of most of the last ones where they swing. One usually is after some dose, so a real film may be impure. Growth doesn't count as self-limited where a longer dose of the precursor, or of a co-reactant with Al or Zn, was found to raise the deposit steeply, to several layers. All four functionals put every checked deposition from a halide, a carbonyl or RuO4 too far uphill, by about half of its enthalpy's mean size, so a lack of growth, or etching, may be false even where they agree. This model missed our pass mark against published processes (70% of each outcome right, and temperatures within 50 K, better than guessing their median and 75% in order). So did an earlier version, whose cases guided its changes. It ran at its own doses, on flat faces, and is fitted to no case, but wasn't built blind to any. Growth counted, self-limited or not, at any temperature that the paper tried, unless one foreign solid stayed favoured. The figures are rev-vdW-DF2's. Its new cases are too few for a pass. Of 6 processes that grew the metal, it grew it in 3, but all of those are just old cases with one more dose. In 6 that grew an oxide or a nitride, it grew no metal, but nothing else either. For 7 precursors, its temperatures of decomposition were a mean 219 K from the published ones (42% of the absolute temperature; +162 K with its sign), or 120 K (23%; +40 K) if their carbon can become graphite, against 85 K for guessing their median. Many of the published ones are only upper bounds, and one is disputed. On the old cases, which are no test of the changes, it grew the metal in 19 of the 24 that did (RPBE in 4, and rev-vdW-DF2 in 2 if every adsorbate crowds every other), and wrongly in 3 of the 11 that didn't. It was off by 78 K (16%; +58 K) in 18 lowest reported temperatures of growth, against 47 K for guessing, and by 267 K (50%; +255 K) in 8 of decomposition, or 126 K (24%; +37 K) with graphite, against 86 K. Temperatures outside 50 to 650 °C count as those ends, and without graphite 9 of the 15 precursors didn't decompose below 650 °C. Most of the processes that grew the metal burn the ligands of Ru, Rh or Ir, and none confirms the model's growth from a chloride, or of a silicide or an aluminide. The model also missed our pass mark on published processes for Co, Cu, Ni, Pt, W and four nitrides, with no silicide or aluminide among them. They were listed beforehand, but the model was then changed after runs on closely related cycles, and a few weren't calculated. In rev-vdW-DF2 it grew the metal in 13 of 15 that did (7 if every adsorbate crowds every other, and 4 in RPBE), though two of those were only a Cu precursor's own decomposition. The count stayed at 13 until more of nitrogen's steps were added, which made it 14, but that came after these results had been seen, so the gain is no test. It grew the metal in just 2 of 12 more that had been set aside as poorer tests. It grew a conducting nitride in 2 of 10 that did, and only from 450 °C. Of 28 that gave an oxide, another nitride or nothing, it wrongly grew the conductor in 11 (4 with that crowding), and nothing in 14. With O₂ or O₃ as the only co-reactant, all 12 processes of Co, Cu, Ni and W really gave oxides, but it gave the metal in 7. It was off by a mean 122 K (23% of the absolute temperature; +89 K with its sign) in 11 lowest reported temperatures of growth, most of all on the nitrides, against 79 K for guessing their median. In 11 temperatures of decomposition, many only bounds and none on Cu or Ni, it was off by 264 K (51%; +264 K), or 135 K (26%; +84 K) with graphite, against 66 K. Those figures count as 650 °C the 2 that didn't grow below that, and the 7 that didn't decompose (1 with graphite)."], "members": [{"member": "η₂-CuAl(001)", "note": "As the precursor lands, a ligand already lets go of much of its hold on the metal, so its binding includes that, and its first barriers aren't those of the whole molecule. Whether a search finds such a form is partly chance, and can make similar precursors' binding differ by over 2 eV. The precursor's carbon has no sink in the model's main runs, so any that stays shuts the face, and limits the growth by assumption. A lack of deposition by the precursor alone, or a window's upper end, is therefore no sign that it's stable. In the other limit, if its carbon can also become graphite with no barrier, which may be too easy, the precursor alone still stops up to 650 °C in rev-vdW-DF2. Other residues, or fragments that don't reach bare C, can still shut the face, so that is no sign of stability either. Near or below the simulated amounts of F*, DFT's layers rebuild the face or react, so their saturation is unsure, and a real face may go on reacting.", "rev-vdW-DF2": 0.0, "r²SCAN+rVV10": 0.0, "optB88-vdW": 0.0, "RPBE": 0.0}, {"member": "θ-CuAl₂(001)", "note": "As the precursor lands, a ligand already lets go of much of its hold on the metal, so its binding includes that, and its first barriers aren't those of the whole molecule. Whether a search finds such a form is partly chance, and can make similar precursors' binding differ by over 2 eV. The precursor's carbon has no sink in the model's main runs, so any that stays shuts the face, and limits the growth by assumption. A lack of deposition by the precursor alone, or a window's upper end, is therefore no sign that it's stable. In the other limit, if its carbon can also become graphite with no barrier, which may be too easy, the precursor alone still stops up to 650 °C in rev-vdW-DF2. Other residues, or fragments that don't reach bare C, can still shut the face, so that is no sign of stability either. Near or below the simulated amounts of F*, DFT's layers rebuild the face or react, so their saturation is unsure, and a real face may go on reacting.", "rev-vdW-DF2": 0.0, "r²SCAN+rVV10": 0.0, "optB88-vdW": 0.0, "RPBE": 0.0}, {"member": "θ-CuAl₂(101)", "note": "As the precursor lands, a ligand already lets go of much of its hold on the metal, so its binding includes that, and its first barriers aren't those of the whole molecule. Whether a search finds such a form is partly chance, and can make similar precursors' binding differ by over 2 eV. The precursor's carbon has no sink in the model's main runs, so any that stays shuts the face, and limits the growth by assumption. A lack of deposition by the precursor alone, or a window's upper end, is therefore no sign that it's stable. In the other limit, if its carbon can also become graphite with no barrier, which may be too easy, the precursor alone still stops up to 650 °C in rev-vdW-DF2. Other residues, or fragments that don't reach bare C, can still shut the face, so that is no sign of stability either. Near or below the simulated amounts of F*, DFT's layers rebuild the face or react, so their saturation is unsure, and a real face may go on reacting.", "rev-vdW-DF2": 0.0, "r²SCAN+rVV10": 0.0, "optB88-vdW": 0.0, "RPBE": 0.0}], "agreement": {"margin": 25.0, "all methods but RPBE": {"on_each_member's_sign": {"agree": 0, "disagree": 0, "too_close_to_tell": 3}, "on_each_pair's_order": {"agree": 0, "disagree": 0, "too_close_to_tell": 3}}, "all methods": {"on_each_member's_sign": {"agree": 0, "disagree": 0, "too_close_to_tell": 3}, "on_each_pair's_order": {"agree": 0, "disagree": 0, "too_close_to_tell": 3}}, "r²SCAN+rVV10 against rev-vdW-DF2": {"on_each_member's_sign": {"agree": 0, "disagree": 0, "too_close_to_tell": 3}, "on_each_pair's_order": {"agree": 0, "disagree": 0, "too_close_to_tell": 3}, "mean_difference": 0.0, "mean_absolute_difference_as_percent_of_the_mean_size": null, "mean_absolute_difference_in_changes_between_members_as_percent_of_their_mean_size": null}, "optB88-vdW against rev-vdW-DF2": {"on_each_member's_sign": {"agree": 0, "disagree": 0, "too_close_to_tell": 3}, "on_each_pair's_order": {"agree": 0, "disagree": 0, "too_close_to_tell": 3}, "mean_difference": 0.0, "mean_absolute_difference_as_percent_of_the_mean_size": null, "mean_absolute_difference_in_changes_between_members_as_percent_of_their_mean_size": null}, "RPBE against rev-vdW-DF2": {"on_each_member's_sign": {"agree": 0, "disagree": 0, "too_close_to_tell": 3}, "on_each_pair's_order": {"agree": 0, "disagree": 0, "too_close_to_tell": 3}, "mean_difference": 0.0, "mean_absolute_difference_as_percent_of_the_mean_size": null, "mean_absolute_difference_in_changes_between_members_as_percent_of_their_mean_size": null}}}]}